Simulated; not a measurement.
{"material": "P4₂/mnm SnO₂(100) on Fd-3m ZnAl₂O₄(110)", "family": "junctions of semiconductors and insulators", "design": {"substrate": "ZnAl2O4", "film": "SnO2", "fit": 1}, "method": "One abrupt interface between two stoichiometric slabs in vacuum, at 0 K, with the film strained to the substrate. Indices are on the axes of each space group's standard setting. Each crystal was relaxed beforehand in r²SCAN+rVV10 in VASP. The learned potential PET-MAD ranked its faces and endings, and with D3 chose the arrangement, and but for magnetic metals and some other magnets set the film's thinning and inner displacements and each slab's far face, which DFT holds as they are. r²SCAN+rVV10 in our DFT code (PAW, 480 eV, dipole correction) relaxed up to 6 Å on each side of the interface, and the same atoms of each slab alone, for up to three pairs of endings. The values are those of the pair with the highest work of separation less the cost of its two cuts, which is the potential's less what the bare slabs gain in DFT. Band edges are those of the unstrained bulk crystals in HSE06, plus any spin–orbit shift from r²SCAN in VASP, lined up by the atoms' potentials in each slab's middle, and followed to the interface along any field there.", "check_against_measurements": {"summary": "The valence offsets were compared with published measurements on 103 pairs, whatever face was measured, and the conduction offsets on 40, many of them derived from measured gaps. They were 0.91 and 0.93 eV off (root mean square). Half of the valence offsets were within 0.38 eV, but 19 missed by over 1 eV, and the worst by 3.9 eV. Sorted afterwards, those with a face that is said to be made neutral by a partly filled plane, or with a warning of a field, did no better than predicting no change, and those with a gap of over 6 eV were about 1.2 eV off. The work and the dipole are unchecked. About a fifth of the library was added after this comparison: most of its magnets, ordered alloys and semimetals, every crystal of over 24 atoms, and those with Pr, Nd or a noble gas.", "properties": {"valence offset": {"bar": "missed, with a mean error in a change of 0.92 eV, against a bar of 0.35 and 1.76 for predicting no change", "least_change_taken_as_resolved": "0.95 eV"}, "conduction offset": {"bar": "missed, with a mean error in a change of 0.70 eV, against a bar of 0.35 and 1.42 for predicting no change", "least_change_taken_as_resolved": "0.95 eV"}}}, "known_limit": "Our DFT code often warns that a k-mesh, which is shifted off Γ, lacks the crystal's symmetry. For 107 bulk crystals with that warning, the HSE06 gaps were within 0.1 eV of VASP's. Its effect on the slabs is untested.", "warnings": ["Nothing tests how far the two crystals would react in time, or whether this interface could be grown. Other faces, endings or oxygen contents can give very different values."], "caution": "Some of these results are doubtful; see the notes after them.", "substrate": {"formula": "ZnAl2O4", "space_group": "Fd-3m", "lattice_lengths_A": [8.061, 8.061, 8.061], "face": "(110)", "cells_in_the_ending": 1, "outer_planes_before_relaxing": "AlO, O at 0.3 Å, Zn₂Al₂O₄ at 1.6 Å, Al₂O₂ at 2.9 Å (the cut goes through a plane of Al₂O₂, and leaves it partly filled, with AlO)", "on_the_relaxed_bare_face": "each element's outermost atom lies at a depth of 0.0 Å for O, 0.5 Å for Al and 1.3 Å for Zn", "hse06_gap_eV": 6.04, "r2scan_rvv10_gap_without_spin_orbit_coupling_eV": 4.76, "spin_orbit_coupling_included": true, "bare_ionisation_energy_eV": 8.56, "bare_electron_affinity_eV": 2.52}, "film": {"formula": "SnO2", "space_group": "P4_2/mnm", "lattice_lengths_A": [4.752, 4.752, 3.205], "face": "(100)", "cells_in_the_ending": 1, "outer_planes_before_relaxing": "O, Sn at 0.9 Å, O at 1.8 Å, O at 2.4 Å", "on_the_relaxed_bare_face": "each element's outermost atom lies at a depth of 0.0 Å for O and 1.0 Å for Sn", "note": "The lattice lengths are the unstrained crystal's, and the bare levels the strained film's.", "hse06_gap_eV": 2.85, "r2scan_rvv10_gap_without_spin_orbit_coupling_eV": 1.75, "spin_orbit_coupling_included": true, "bare_ionisation_energy_eV": 9.12, "bare_electron_affinity_eV": 6.27}, "fit": "3 cells of SnO₂(100) on 1 of ZnAl₂O₄(110), with [01-1] along [1-10], in 45.9 Å² and 170 atoms; the film is strained by +2.7% and −2.1% in the plane and −0.2% along its normal", "values": {"valence_offset_eV": -0.56, "conduction_offset_eV": -3.75, "work_of_separation_J_per_m2": 2.15, "shortest_distance_across_A": 1.77, "interface_dipole_eV": -0.01, "alignment": "staggered (type II), with the lower conduction edge in SnO₂ and the higher valence edge in ZnAl₂O₄"}, "standard_errors": {}, "definitions": {"valence_offset_eV": "The film's valence edge less the substrate's.", "conduction_offset_eV": "The film's conduction edge less the substrate's.", "work_of_separation_J_per_m2": "The energy to part the interface into two relaxed slabs, with the film still strained.", "shortest_distance_across_A": "The shortest distance between an atom of the substrate and one of the film.", "interface_dipole_eV": "How far joining raises the film's levels against the substrate's, from where a common vacuum level puts them."}, "search": ["the learned potential PET-MAD, with D3's dispersion, relaxed 32 placings, and has a work of separation of 2.14 J/m² for this one", "ZnAl₂O₄ ends, before relaxing and in one cell of its face, in AlO, O at 0.3 Å, Zn₂Al₂O₄ at 1.6 Å, Al₂O₂ at 2.9 Å (the cut goes through a plane of Al₂O₂, and leaves it partly filled, with AlO)", "SnO₂ ends, before relaxing and in one cell of its face, in O, Sn at 0.9 Å, O at 1.8 Å, O at 2.4 Å"], "other_endings": [], "bonding": "shortest distance across 1.77 Å (O–Al, the film's atom first); contacts within 1.17 times their covalent radii and 0.7 Å of both atoms' shortest: O–Al 4.4 per nm² at 1.77–2.14 Å, Sn–O 4.4 per nm² at 1.98–2.08 Å, O–Zn 2.2 per nm² at 2.11 Å", "structure": {"cell_A": [[5.7, 0.0, 0.0], [0.0, 8.061, 0.0], [0.0, 0.0, 53.76]], "symbols": "O Al O Zn Zn Al Al O O O O O O Al Al O O Zn Zn Al Al O O O O O O Al Al O O Zn Zn Al Al O O O O O O Al Al O O Zn Zn Al Al O O O O O O Al Al O O Zn Zn Al Al O O O O O O Al Al O O Zn Zn Al Al O O O O O O Al Al O O Zn Zn Al Al O O O O O Al O O Sn O O Sn O O Sn O O Sn O O Sn O O Sn O O Sn O O Sn O O Sn O O Sn O O Sn O O Sn O O Sn O O Sn O O Sn O O Sn O O Sn O O Sn O O Sn O O Sn O O Sn O O Sn O O Sn O O Sn O", "substrate_atoms": 98, "positions_from_the_learned_potential_A": [[2.87, 4.61, 7.16], [2.85, 3.01, 7.69], [2.85, 1.2, 7.64], [2.85, 5.99, 8.47], [5.7, 3.91, 9.05], [1.57, 0.88, 8.98], [4.13, 0.88, 8.99], [4.17, 2.83, 8.92], [4.33, 7.19, 8.91], [1.53, 2.83, 8.91], [1.37, 7.19, 8.91], [2.85, 1.16, 10.26], [0.0, 0.92, 9.97], [0.0, 7.0, 10.12], [2.85, 3.04, 10.38], [2.85, 4.9, 10.42], [0.0, 5.15, 10.42], [5.7, 1.97, 11.69], [2.85, 7.97, 11.77], [4.26, 5.07, 11.69], [1.44, 5.07, 11.69], [1.24, 6.94, 11.7], [1.56, 3.13, 11.73], [4.46, 6.94, 11.7], [4.14, 3.14, 11.73], [0.0, 5.15, 12.96], [2.85, 4.92, 12.96], [2.85, 3.02, 13.13], [0.0, 7.05, 13.13], [0.0, 0.89, 13.29], [2.85, 1.12, 13.29], [2.85, 6.05, 14.55], [0.0, 4.03, 14.55], [1.42, 1.01, 14.55], [4.28, 1.01, 14.55], [4.11, 2.91, 14.55], [4.44, 7.17, 14.55], [1.59, 2.91, 14.55], [1.26, 7.17, 14.55], [2.85, 1.12, 15.81], [0.0, 0.89, 15.81], [0.0, 7.05, 15.98], [2.85, 3.02, 15.98], [2.85, 4.92, 16.14], [0.0, 5.15, 16.14], [0.0, 2.02, 17.4], [2.85, 0.0, 17.4], [4.28, 5.04, 17.4], [1.42, 5.04, 17.4], [1.26, 6.94, 17.4], [1.59, 3.14, 17.4], [4.44, 6.94, 17.4], [4.11, 3.14, 17.4], [0.0, 5.15, 18.66], [2.85, 4.92, 18.66], [2.85, 3.02, 18.83], [0.0, 7.05, 18.83], [0.0, 0.89, 18.99], [2.85, 1.12, 18.99], [2.85, 6.05, 20.25], [0.0, 4.03, 20.25], [1.42, 1.01, 20.25], [4.28, 1.01, 20.25], [4.11, 2.91, 20.25], [4.44, 7.17, 20.25], [1.59, 2.91, 20.25], [1.26, 7.17, 20.25], [2.85, 1.12, 21.51], [0.0, 0.89, 21.51], [0.0, 7.05, 21.68], [2.85, 3.02, 21.68], [2.85, 4.92, 21.84], [0.0, 5.15, 21.84], [0.01, 2.01, 23.11], [2.84, 8.0, 23.09], [4.27, 5.05, 23.11], [1.42, 5.05, 23.13], [1.24, 6.93, 23.08], [1.59, 3.14, 23.04], [4.43, 6.93, 23.1], [4.14, 3.15, 23.06], [5.68, 5.13, 24.41], [2.85, 4.92, 24.41], [2.9, 2.98, 24.43], [5.61, 7.04, 24.62], [5.61, 0.95, 24.73], [2.92, 1.1, 24.62], [2.76, 6.21, 25.93], [5.68, 3.98, 25.97], [1.44, 0.98, 25.71], [4.28, 0.95, 26.07], [4.06, 2.87, 25.93], [4.35, 7.21, 25.94], [1.54, 2.83, 25.64], [1.26, 7.3, 25.77], [2.67, 1.18, 27.27], [2.53, 3.05, 27.16], [0.99, 3.89, 27.72], [3.01, 1.16, 46.6], [4.44, 0.16, 45.59], [4.37, 2.12, 44.71], [3.36, 7.46, 44.06], [1.64, 0.2, 43.18], [5.65, 1.02, 42.27], [2.81, 1.02, 41.72], [4.49, 0.2, 40.81], [4.25, 2.04, 39.87], [3.3, 7.41, 39.38], [1.64, 0.2, 38.44], [5.67, 1.04, 37.5], [2.82, 1.04, 37.01], [4.49, 0.2, 36.07], [4.25, 2.04, 35.12], [3.3, 7.41, 34.64], [1.64, 0.2, 33.7], [5.7, 1.03, 32.74], [2.84, 1.02, 32.26], [4.53, 0.23, 31.3], [4.29, 2.07, 30.36], [3.32, 7.51, 29.89], [1.62, 0.12, 28.74], [5.66, 1.15, 27.62], [4.91, 6.53, 46.6], [0.64, 5.53, 45.59], [0.57, 7.5, 44.71], [5.26, 4.77, 44.06], [3.54, 5.57, 43.18], [1.85, 6.39, 42.27], [4.71, 6.4, 41.72], [0.69, 5.57, 40.81], [0.45, 7.41, 39.87], [5.2, 4.73, 39.38], [3.54, 5.57, 38.44], [1.87, 6.41, 37.5], [4.72, 6.41, 37.01], [0.69, 5.57, 36.07], [0.45, 7.41, 35.12], [5.2, 4.73, 34.64], [3.54, 5.57, 33.7], [1.86, 6.42, 32.77], [4.7, 6.43, 32.23], [0.67, 5.58, 31.37], [0.45, 7.4, 30.26], [5.22, 4.77, 29.94], [3.53, 5.59, 29.21], [2.24, 6.38, 27.93], [1.11, 3.85, 46.6], [2.54, 2.84, 45.59], [2.47, 4.81, 44.71], [1.46, 2.08, 44.06], [5.44, 2.89, 43.18], [3.75, 3.71, 42.27], [0.91, 3.71, 41.72], [2.59, 2.88, 40.81], [2.35, 4.73, 39.87], [1.4, 2.04, 39.38], [5.44, 2.88, 38.44], [3.77, 3.73, 37.5], [0.92, 3.73, 37.01], [2.59, 2.88, 36.07], [2.35, 4.73, 35.12], [1.4, 2.04, 34.64], [5.44, 2.88, 33.7], [3.76, 3.71, 32.75], [0.89, 3.68, 32.24], [2.56, 2.83, 31.33], [2.33, 4.72, 30.51], [1.44, 1.97, 29.79], [5.47, 2.89, 28.92], [3.73, 3.83, 28.2]], "relaxed_positions_A": [[2.87, 4.61, 7.16], [2.85, 3.01, 7.69], [2.85, 1.2, 7.64], [2.85, 5.99, 8.47], [5.7, 3.91, 9.05], [1.57, 0.88, 8.98], [4.13, 0.88, 8.99], [4.17, 2.83, 8.92], [4.33, 7.19, 8.91], [1.53, 2.83, 8.91], [1.37, 7.19, 8.91], [2.85, 1.16, 10.26], [0.0, 0.92, 9.97], [0.0, 7.0, 10.12], [2.85, 3.04, 10.38], [2.85, 4.9, 10.42], [0.0, 5.15, 10.42], [5.7, 1.97, 11.69], [2.85, 7.97, 11.77], [4.26, 5.07, 11.69], [1.44, 5.07, 11.69], [1.24, 6.94, 11.7], [1.56, 3.13, 11.73], [4.46, 6.94, 11.7], [4.14, 3.14, 11.73], [0.0, 5.15, 12.96], [2.85, 4.92, 12.96], [2.85, 3.02, 13.13], [0.0, 7.05, 13.13], [0.0, 0.89, 13.29], [2.85, 1.12, 13.29], [2.85, 6.05, 14.55], [0.0, 4.03, 14.55], [1.42, 1.01, 14.55], [4.28, 1.01, 14.55], [4.11, 2.91, 14.55], [4.44, 7.17, 14.55], [1.59, 2.91, 14.55], [1.26, 7.17, 14.55], [2.85, 1.12, 15.81], [0.0, 0.89, 15.81], [0.0, 7.05, 15.98], [2.85, 3.02, 15.98], [2.85, 4.92, 16.14], [0.0, 5.15, 16.14], [0.0, 2.02, 17.4], [2.85, 0.0, 17.4], [4.28, 5.04, 17.4], [1.42, 5.04, 17.4], [1.26, 6.94, 17.4], [1.59, 3.14, 17.4], [4.44, 6.94, 17.4], [4.11, 3.14, 17.4], [0.0, 5.15, 18.66], [2.85, 4.92, 18.66], [2.85, 3.02, 18.83], [0.0, 7.05, 18.83], [0.0, 0.89, 18.99], [2.85, 1.12, 18.99], [2.85, 6.05, 20.25], [0.0, 4.03, 20.25], [1.42, 1.01, 20.25], [4.28, 1.01, 20.25], [4.11, 2.91, 20.25], [4.44, 7.17, 20.25], [1.59, 2.91, 20.25], [1.26, 7.17, 20.25], [2.85, 1.12, 21.51], [0.0, 0.89, 21.51], [0.0, 7.05, 21.68], [2.85, 3.02, 21.68], [2.85, 4.92, 21.84], [0.0, 5.15, 21.84], [0.01, 2.01, 23.09], [2.84, 8.01, 23.07], [4.27, 5.05, 23.1], [1.42, 5.05, 23.11], [1.24, 6.93, 23.1], [1.59, 3.14, 23.05], [4.43, 6.92, 23.11], [4.14, 3.15, 23.08], [5.68, 5.13, 24.42], [2.85, 4.91, 24.41], [2.9, 2.98, 24.43], [5.61, 7.04, 24.62], [5.61, 0.95, 24.73], [2.92, 1.1, 24.63], [2.76, 6.2, 25.91], [5.68, 3.97, 25.96], [1.45, 0.98, 25.7], [4.27, 0.95, 26.06], [4.05, 2.87, 25.95], [4.35, 7.2, 25.96], [1.54, 2.82, 25.65], [1.26, 7.3, 25.8], [2.66, 1.18, 27.28], [2.53, 3.04, 27.17], [0.99, 3.88, 27.74], [3.01, 1.16, 46.6], [4.44, 0.16, 45.59], [4.37, 2.12, 44.72], [3.36, 7.46, 44.06], [1.65, 0.2, 43.18], [5.66, 1.02, 42.27], [2.81, 1.02, 41.72], [4.49, 0.2, 40.81], [4.26, 2.04, 39.87], [3.31, 7.42, 39.38], [1.64, 0.2, 38.44], [5.68, 1.04, 37.5], [2.83, 1.04, 37.01], [4.49, 0.2, 36.07], [4.26, 2.04, 35.12], [3.31, 7.42, 34.64], [1.64, 0.2, 33.7], [5.69, 1.03, 32.76], [2.85, 1.03, 32.27], [4.54, 0.24, 31.3], [4.31, 2.09, 30.4], [3.33, 7.51, 29.89], [1.61, 0.12, 28.74], [5.65, 1.14, 27.67], [4.91, 6.54, 46.6], [0.64, 5.53, 45.59], [0.57, 7.5, 44.72], [5.26, 4.77, 44.06], [3.55, 5.57, 43.18], [1.86, 6.39, 42.27], [4.71, 6.4, 41.72], [0.69, 5.57, 40.81], [0.46, 7.41, 39.87], [5.21, 4.73, 39.38], [3.54, 5.57, 38.44], [1.88, 6.41, 37.5], [4.73, 6.41, 37.01], [0.69, 5.57, 36.07], [0.46, 7.41, 35.12], [5.21, 4.73, 34.64], [3.54, 5.57, 33.7], [1.86, 6.41, 32.79], [4.71, 6.43, 32.25], [0.68, 5.59, 31.37], [0.47, 7.41, 30.29], [5.23, 4.79, 29.94], [3.53, 5.59, 29.2], [2.23, 6.37, 27.94], [1.11, 3.85, 46.6], [2.54, 2.85, 45.59], [2.47, 4.81, 44.72], [1.46, 2.08, 44.06], [5.45, 2.89, 43.18], [3.76, 3.71, 42.27], [0.91, 3.71, 41.72], [2.59, 2.89, 40.81], [2.36, 4.73, 39.87], [1.41, 2.04, 39.38], [5.44, 2.89, 38.44], [3.78, 3.73, 37.5], [0.93, 3.73, 37.01], [2.59, 2.89, 36.07], [2.36, 4.73, 35.12], [1.41, 2.04, 34.64], [5.44, 2.89, 33.7], [3.75, 3.71, 32.77], [0.89, 3.69, 32.25], [2.57, 2.83, 31.33], [2.35, 4.74, 30.54], [1.45, 1.97, 29.81], [5.47, 2.88, 28.93], [3.71, 3.8, 28.24]], "largest_force_eV_per_A": 0.07}, "notes_on_the_results": {"warnings": ["ZnAl₂O₄'s bare levels, and so the dipole, are those of its partly filled plane, and may be far from a real surface's. So may the line-up, where the crystals hardly bond.", "The joined cell has rearranged, moving an atom of O in ZnAl₂O₄ by 2.1 Å, and another search could end elsewhere."]}, "run_times": ["structure search with the learned potential PET-MAD and D3 (170 atoms): 613 s on 16 vCPUs (AMD EPYC).", "r²SCAN+rVV10 potentials and edges of a bulk crystal in our DFT code, 2 runs (6 to 14 atoms): 6 to 7 s each on 16 vCPUs (AMD EPYC, Intel Xeon).", "HSE06 band edges of a bulk crystal in our DFT code, 2 runs (6 to 14 atoms): 5 to 9 s each on 16 vCPUs (AMD EPYC).", "r²SCAN+rVV10 relaxation of a slab in our DFT code, 3 runs (72 to 170 atoms): 73 to 544 s each on 16 vCPUs (AMD EPYC).", "r²SCAN+rVV10 single point of a slab in our DFT code, 3 runs (72 to 170 atoms): 70 to 203 s each on 16 vCPUs (AMD EPYC, Intel Xeon)."]}